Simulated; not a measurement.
{"formula": "SrLa3Al2", "space_group": "Pmc2_1", "property": "orbital make-up of the electronic states", "method": {"name": "r²SCAN, with Löwdin's projections of the states", "program": "our DFT code", "known_error": "In our tests on 61 crystals, our DFT code and VASP agreed within 0.05 eV on a centre and 1 point on a share nine times in ten, but another choice of orbitals often changes a share by 10 to 60% of itself, and typically moves a centre by 0.1 eV, or by 0.3 for an early metal's d and 0.7 for a metal's p."}, "notes": ["Our DFT code projects the states on free atoms' orbitals, made orthogonal by Löwdin's method, and our own script averages over energy, so counts and shares are approximate.", "A shell's centre is the mean energy of the middle 80% of its filled states, over all its element's atoms, and its marks are the means around their 10% and 90% points. Its count includes its share of the bonds, so a formally empty shell has one too.", "Energies are from the Fermi level, and states are counted down to −12 eV, or −17 for La 5d and Al 3p. A shell may have gaps between its marks, so its centre is a mean and needn't be a level. Weight in a distant band can pull a mark far out, and the centre too.", "Densities of states are of both spins, and are converged to about 5%, except beside narrow peaks and in dips. Those at the Fermi level are averaged over about 0.1 eV, so beside a steep edge they take in its tail.", "The rest of the states lies in shells that aren't named, such as most elements' outer s, or in no orbital, as between the atoms. Most metals' empty p shells aren't projected on, so their neighbours' counts and shares take in part of that weight.", "The empty d shell of Sr is projected on for the shares, and not for the counts.", "The d shells of Sr and La are wide enough to take in part of the neighbours' states, so their weight in the filled states and at the Fermi level can be too high.", "The f shell of La is empty in the free atom, so its count is mixed in from other states, and its weight in the filled states and at the Fermi level depends much on the projection."], "structure": {"cell": {"a": 5.488, "b": 9.752, "c": 7.12}, "sites": [["Sr", "2a", 0, 0.0296, 0], ["La", "2a", 0, 0.3345, 0.2834], ["La", "2b", 0.5, 0.1715, 0.7261], ["La", "2b", 0.5, 0.4639, 0.0059], ["Al", "2a", 0, 0.341, 0.7668], ["Al", "2b", 0.5, 0.1622, 0.2454]], "relaxed_in": "r²SCAN", "starting_structure": "a guess, made by putting other elements into a known structure and scaling its cell"}, "values": {"filled_shells": {"La 5d": {"electrons_per_atom": 2.3, "centre_eV": -1.36, "lower_mark_eV": -3.9, "upper_mark_eV": -0.3}, "La 4f": {"electrons_per_atom": 0.1, "centre_eV": -0.87, "lower_mark_eV": -2.6, "upper_mark_eV": -0.1}, "Al 3p": {"electrons_per_atom": 2.4, "centre_eV": -1.23, "lower_mark_eV": -2.1, "upper_mark_eV": -0.5}}, "states_at_the_fermi_level_per_eV_per_atom": 0.9, "mean_states_per_eV_per_atom_in_ranges_from_the_fermi_level": {"−1.5 to 0 eV": 0.97, "−0.3 to 0 eV": 0.62, "0 to 0.3 eV": 1.07, "0 to 1.5 eV": 1.23}, "shares_at_the_fermi_level_percent": {"La 5d": 66, "Al 3p": 14, "Sr 4d": 6, "La 4f": 6, "the rest": 7}, "states_at_the_fermi_level_per_eV_per_atom_of_its_element": {"Sr 4d": 0.33, "La 5d": 1.19, "La 4f": 0.11, "Al 3p": 0.38}}, "ground_state": {"method": "r²SCAN", "program": "our DFT code", "energy_above_hull_meV_per_atom": 63, "magnetic_order": "none"}, "notes_on_the_results": {"notes": ["Within 1.5 eV of the Fermi level the density of states, per eV and atom and averaged over about 0.1 eV, is highest (2.18) at the upper end of that range. Within 1.5 eV of the Fermi level it is lowest (0.45) at −0.30 eV."]}, "run_times": {"this_property": ["Our DFT code, r²SCAN single point with density of states, 2 runs (12 atoms, 140 k-points, 756-point k-mesh for the density of states): 66 to 77 s each on 16 vCPUs (AMD EPYC).", "Of these, the runs added for the analysis of the shells (methods run: r²SCAN) used 21 vCPU-minutes.", "Of these, the runs added for the analysis of the Fermi level (methods run: r²SCAN) used 18 vCPU-minutes.", "A calculation may also rest on runs that weren't added for it."]}}